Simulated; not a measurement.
{"material": "P2₁/c Ca₃WO₆(10-1) on F-43m InSb(110)", "family": "junctions of semiconductors and insulators", "design": {"substrate": "InSb", "film": "Ca3WO6", "fit": 1}, "method": "One abrupt interface between two stoichiometric slabs in vacuum, at 0 K, with the film strained to the substrate. Indices are on the axes of each space group's standard setting. Each crystal was relaxed beforehand in r²SCAN+rVV10 in VASP. The learned potential PET-MAD ranked its faces and endings, and with D3 chose the arrangement, and but for magnetic metals and some other magnets set the film's thinning and inner displacements and each slab's far face, which DFT holds as they are. r²SCAN+rVV10 in our DFT code (PAW, 480 eV, dipole correction) relaxed up to 6 Å on each side of the interface, and the same atoms of each slab alone, for up to three pairs of endings. The values are those of the pair with the highest work of separation less the cost of its two cuts, which is the potential's less what the bare slabs gain in DFT. Band edges are those of the unstrained bulk crystals in HSE06, plus any spin–orbit shift from r²SCAN in VASP, lined up by the atoms' potentials in each slab's middle, and followed to the interface along any field there.", "check_against_measurements": {"summary": "The valence offsets were compared with published measurements on 103 pairs, whatever face was measured, and the conduction offsets on 40, many of them derived from measured gaps. They were 0.91 and 0.93 eV off (root mean square). Half of the valence offsets were within 0.38 eV, but 19 missed by over 1 eV, and the worst by 3.9 eV. Sorted afterwards, those with a face that is said to be made neutral by a partly filled plane, or with a warning of a field, did no better than predicting no change, and those with a gap of over 6 eV were about 1.2 eV off. The work and the dipole are unchecked. About a fifth of the library was added after this comparison: most of its magnets, ordered alloys and semimetals, every crystal of over 24 atoms, and those with Pr, Nd or a noble gas.", "properties": {"valence offset": {"bar": "missed, with a mean error in a change of 0.92 eV, against a bar of 0.35 and 1.76 for predicting no change", "least_change_taken_as_resolved": "0.95 eV"}, "conduction offset": {"bar": "missed, with a mean error in a change of 0.70 eV, against a bar of 0.35 and 1.42 for predicting no change", "least_change_taken_as_resolved": "0.95 eV"}}}, "known_limit": "Our DFT code often warns that a k-mesh, which is shifted off Γ, lacks the crystal's symmetry. For 107 bulk crystals with that warning, the HSE06 gaps were within 0.1 eV of VASP's. Its effect on the slabs is untested.", "warnings": ["Nothing tests how far the two crystals would react in time, or whether this interface could be grown. Other faces, endings or oxygen contents can give very different values."], "caution": "Some of these results are doubtful; see the notes after them.", "substrate": {"formula": "InSb", "space_group": "F-43m", "lattice_lengths_A": [6.528, 6.528, 6.528], "face": "(110)", "cells_in_the_ending": 1, "outer_planes_before_relaxing": "InSb, InSb at 2.3 Å", "on_the_relaxed_bare_face": "each element's outermost atom lies at a depth of 0.0 Å for Sb and 0.8 Å for In", "hse06_gap_eV": 0.09, "r2scan_rvv10_gap_without_spin_orbit_coupling_eV": 0.09, "spin_orbit_coupling_included": true, "bare_ionisation_energy_eV": 4.59, "bare_electron_affinity_eV": 4.5}, "film": {"formula": "Ca3WO6", "space_group": "P2_1/c", "lattice_lengths_A": [5.518, 5.811, 9.664], "face": "(10-1)", "cells_in_the_ending": 1, "outer_planes_before_relaxing": "O, O₂ at 0.8 Å, Ca₃W at 1.6 Å, O₂ at 2.3 Å (the cut goes through a plane of O₂, and leaves it partly filled, with O)", "on_the_relaxed_bare_face": "each element's outermost atom lies at a depth of 0.0 Å for O, 1.3 Å for W and 1.6 Å for Ca", "note": "The lattice lengths are the unstrained crystal's, and the bare levels the strained film's.", "hse06_gap_eV": 4.62, "r2scan_rvv10_gap_without_spin_orbit_coupling_eV": 3.63, "spin_orbit_coupling_included": true, "bare_ionisation_energy_eV": 7.48, "bare_electron_affinity_eV": 2.86}, "fit": "2 cells of Ca₃WO₆(10-1) on 3 of InSb(110), with [101] along [1-1-2], in 90.4 Å² and 200 atoms; the film is strained by +0.3% and −2.7% in the plane and +1.3% along its normal", "values": {"valence_offset_eV": -3.61, "conduction_offset_eV": 0.92, "work_of_separation_J_per_m2": 0.68, "shortest_distance_across_A": 2.03, "interface_dipole_eV": -0.73, "alignment": "straddling (type I), with the lower conduction edge in InSb and the higher valence edge in InSb"}, "standard_errors": {}, "definitions": {"valence_offset_eV": "The film's valence edge less the substrate's.", "conduction_offset_eV": "The film's conduction edge less the substrate's.", "work_of_separation_J_per_m2": "The energy to part the interface into two relaxed slabs, with the film still strained.", "shortest_distance_across_A": "The shortest distance between an atom of the substrate and one of the film.", "interface_dipole_eV": "How far joining raises the film's levels against the substrate's, from where a common vacuum level puts them."}, "search": ["the learned potential PET-MAD, with D3's dispersion, relaxed 64 placings of 2 pairs of endings, and has a work of separation of 0.70 J/m² for this one", "InSb ends, before relaxing and in one cell of its face, in InSb, InSb at 2.3 Å", "Ca₃WO₆ ends, before relaxing and in one cell of its face, in O, O₂ at 0.8 Å, Ca₃W at 1.6 Å, O₂ at 2.3 Å (the cut goes through a plane of O₂, and leaves it partly filled, with O)"], "other_endings": ["in the same DFT with Ca₃WO₆ ending in O₂, O at 0.5 Å, Ca₃W at 1.2 Å, O₂ at 2.0 Å, which ranks 0.16 J/m² behind: valence offset −3.53 eV, conduction offset +1.00 eV, dipole −0.81 eV and work of separation 0.35 J/m², with a bare ionisation energy of 7.31 eV for Ca₃WO₆ and O–Sb nearest across (its joined cell's furthest atom, of Sb, moved 0.73 Å; less sure, for next to no gap in the joined cell)"], "bonding": "shortest distance across 2.03 Å (O–Sb, the film's atom first); contacts within 1.17 times their covalent radii and 0.7 Å of both atoms' shortest: O–Sb 1.1 per nm² at 2.03 Å, O–In 2.2 per nm² at 2.24–2.34 Å, Ca–In 2.2 per nm² at 3.12–3.46 Å, Ca–Sb 3.3 per nm² at 3.16–3.44 Å", "structure": {"cell_A": [[4.616, 6.528, 0.0], [-9.231, 6.528, 0.0], [0.0, 0.0, 56.0]], "symbols": "In Sb In Sb In Sb In Sb In Sb In Sb In Sb In Sb In Sb In Sb In Sb In Sb In Sb In Sb In Sb In Sb In Sb In Sb In Sb In Sb In Sb In Sb In Sb In Sb In Sb In Sb In Sb In Sb In Sb In Sb O O O Ca Ca W Ca O O O O O O Ca Ca W Ca O O O O O O Ca Ca W Ca O O O O O O Ca Ca W Ca O O O O O O Ca Ca W Ca O O O O O O Ca Ca W Ca O O O O O O Ca Ca W Ca O O O O O O Ca Ca W Ca O O O O O O Ca Ca W Ca O O O O O O Ca Ca W Ca O O O O O O Ca Ca W Ca O O O O O O Ca Ca W Ca O O O O O O Ca Ca W Ca O O O O O O Ca Ca W Ca O O O", "substrate_atoms": 60, "positions_from_the_learned_potential_A": [[-2.31, 10.26, 7.8], [-4.62, 11.63, 6.99], [-4.61, 6.47, 9.49], [-2.3, 8.11, 9.58], [-2.31, 9.79, 11.86], [-4.62, 11.42, 11.86], [-4.62, 6.53, 14.16], [-2.31, 8.16, 14.16], [-2.31, 9.79, 16.47], [-4.62, 11.42, 16.47], [-4.62, 6.53, 18.78], [-2.31, 8.16, 18.78], [-2.31, 9.79, 21.09], [-4.62, 11.42, 21.09], [-4.62, 6.53, 23.4], [-2.31, 8.16, 23.4], [-2.25, 9.9, 25.61], [-4.69, 11.29, 25.53], [-4.16, 6.82, 27.99], [-2.09, 8.76, 28.15], [2.3, 3.73, 7.8], [0.0, 5.1, 6.99], [-4.61, 13.0, 9.49], [-6.92, 8.11, 9.58], [2.31, 3.26, 11.86], [-0.0, 4.9, 11.86], [0.0, 0.0, 14.16], [-6.92, 8.16, 14.16], [-6.92, 9.79, 16.47], [-0.0, 4.9, 16.47], [0.0, 0.0, 18.78], [-6.92, 8.16, 18.78], [2.31, 3.26, 21.09], [-0.0, 4.9, 21.09], [0.0, 0.0, 23.4], [-6.92, 8.16, 23.4], [2.16, 3.3, 25.66], [-0.14, 4.91, 25.76], [-4.71, 12.65, 27.92], [-6.96, 7.74, 27.53], [-2.31, 3.73, 7.8], [-4.62, 5.1, 6.99], [0.01, 6.47, 9.49], [2.31, 8.11, 9.58], [-2.31, 3.26, 11.86], [-4.62, 4.9, 11.86], [0.0, 6.53, 14.16], [-2.31, 1.63, 14.16], [-2.31, 3.26, 16.47], [-4.62, 4.9, 16.47], [0.0, 6.53, 18.78], [2.31, 8.16, 18.78], [-2.31, 3.26, 21.09], [-4.62, 4.9, 21.09], [0.0, 6.53, 23.4], [-2.31, 1.63, 23.4], [-2.35, 3.15, 25.79], [-4.52, 4.97, 25.77], [-0.1, 6.76, 27.88], [2.41, 8.04, 28.1], [-5.01, 7.93, 49.01], [-2.75, 6.21, 48.46], [-2.87, 3.6, 48.08], [-3.24, 8.12, 47.45], [0.79, 8.24, 47.45], [-1.61, 4.98, 47.77], [-4.6, 5.0, 47.27], [-4.97, 9.67, 47.05], [-5.16, 7.02, 46.5], [-2.04, 10.65, 46.53], [-2.62, 5.3, 45.96], [0.08, 9.36, 45.68], [-2.4, 8.24, 45.34], [-7.03, 6.59, 44.88], [-3.88, 6.6, 44.67], [-1.58, 9.87, 44.78], [-0.74, 6.67, 44.81], [-5.41, 4.99, 44.19], [-3.19, 10.39, 43.93], [-5.09, 8.05, 43.5], [-0.99, 8.99, 43.2], [-2.54, 6.39, 42.91], [-2.84, 3.72, 42.62], [-2.95, 8.49, 42.06], [0.74, 8.28, 41.98], [-1.57, 5.02, 41.97], [-4.81, 4.8, 41.89], [-4.91, 9.58, 41.33], [-5.22, 6.91, 41.04], [-2.15, 10.83, 40.75], [-2.64, 5.24, 40.41], [0.04, 9.44, 40.12], [-2.38, 8.27, 39.83], [-7.07, 6.49, 39.27], [-3.89, 6.64, 39.18], [-1.58, 9.9, 39.18], [-0.71, 6.78, 39.1], [-5.4, 5.0, 38.54], [-3.2, 10.35, 38.24], [-5.14, 8.03, 37.96], [-1.01, 8.96, 37.61], [-2.56, 6.36, 37.33], [-2.86, 3.69, 37.03], [-2.97, 8.46, 36.47], [0.72, 8.25, 36.39], [-1.59, 4.99, 36.38], [-4.83, 4.78, 36.3], [-4.93, 9.55, 35.74], [-5.24, 6.88, 35.45], [-2.17, 10.8, 35.16], [-2.68, 5.19, 34.84], [0.05, 9.4, 34.49], [-2.36, 8.27, 34.17], [-7.08, 6.51, 33.67], [-3.87, 6.64, 33.71], [-1.56, 9.91, 33.61], [-0.68, 6.73, 33.5], [-5.37, 5.04, 33.04], [-3.17, 10.39, 32.64], [-5.2, 8.0, 32.54], [-0.98, 9.1, 31.93], [-2.57, 6.3, 31.85], [-2.8, 3.63, 31.39], [-3.04, 8.36, 31.16], [0.71, 8.29, 30.77], [-1.61, 4.97, 30.68], [-4.64, 4.96, 30.94], [-4.9, 9.57, 30.44], [-5.06, 6.96, 30.02], [-2.85, 5.34, 29.37], [-0.39, 4.67, 49.01], [1.87, 2.95, 48.46], [-7.49, 6.86, 48.08], [1.38, 4.86, 47.45], [-3.82, 11.5, 47.45], [-6.23, 8.24, 47.77], [0.01, 1.73, 47.27], [-0.35, 6.41, 47.05], [-0.54, 3.76, 46.5], [2.58, 7.39, 46.53], [-7.24, 8.57, 45.96], [-4.54, 12.63, 45.68], [2.21, 4.98, 45.34], [-2.41, 3.33, 44.88], [0.74, 3.34, 44.67], [3.04, 6.6, 44.78], [-5.35, 9.93, 44.81], [-0.79, 1.73, 44.19], [1.43, 7.12, 43.93], [-0.48, 4.78, 43.5], [3.62, 5.73, 43.2], [2.07, 3.12, 42.91], [-7.46, 6.98, 42.62], [1.66, 5.23, 42.06], [-3.88, 11.54, 41.98], [-6.19, 8.28, 41.97], [-0.19, 1.54, 41.89], [-0.3, 6.31, 41.33], [-0.61, 3.64, 41.04], [2.47, 7.56, 40.75], [-7.26, 8.51, 40.41], [-4.58, 12.71, 40.12], [2.23, 5.0, 39.83], [-2.46, 3.23, 39.27], [0.73, 3.37, 39.18], [3.03, 6.63, 39.18], [-5.32, 10.04, 39.1], [-0.78, 1.74, 38.54], [1.42, 7.08, 38.24], [-0.52, 4.76, 37.96], [3.6, 5.7, 37.61], [2.05, 3.09, 37.33], [-7.48, 6.95, 37.03], [1.64, 5.2, 36.47], [-3.9, 11.51, 36.39], [-6.21, 8.25, 36.38], [-0.21, 1.51, 36.3], [-0.32, 6.28, 35.74], [-0.62, 3.62, 35.45], [2.45, 7.54, 35.16], [-7.31, 8.48, 34.84], [-4.61, 12.63, 34.47], [2.18, 5.02, 34.2], [-2.44, 3.23, 33.65], [0.69, 3.38, 33.65], [3.02, 6.64, 33.56], [-5.31, 10.1, 33.53], [-0.77, 1.71, 32.92], [1.42, 7.13, 32.57], [-0.5, 4.79, 32.34], [3.55, 5.64, 31.99], [1.94, 3.01, 31.79], [-7.44, 6.89, 31.41], [1.49, 5.07, 30.97], [-3.91, 11.53, 30.81], [-6.14, 8.28, 30.9], [-0.01, 1.79, 30.7], [-0.32, 6.38, 30.1], [-0.42, 3.83, 29.92], [-7.23, 8.62, 29.33]], "relaxed_positions_A": [[-2.31, 10.26, 7.8], [-4.62, 11.63, 6.99], [-4.61, 6.47, 9.49], [-2.3, 8.11, 9.58], [-2.31, 9.79, 11.86], [-4.62, 11.42, 11.86], [-4.62, 6.53, 14.16], [-2.31, 8.16, 14.16], [-2.31, 9.79, 16.47], [-4.62, 11.42, 16.47], [-4.62, 6.53, 18.78], [-2.31, 8.16, 18.78], [-2.31, 9.79, 21.09], [-4.62, 11.42, 21.09], [-4.62, 6.53, 23.4], [-2.31, 8.16, 23.4], [-2.27, 9.93, 25.6], [-4.69, 11.35, 25.57], [-4.26, 6.89, 27.91], [-2.13, 8.75, 28.14], [2.3, 3.73, 7.8], [0.0, 5.1, 6.99], [-4.61, 13.0, 9.49], [-6.92, 8.11, 9.58], [2.31, 3.26, 11.86], [0.0, 4.9, 11.86], [0.0, 0.0, 14.16], [-6.92, 8.16, 14.16], [-6.92, 9.79, 16.47], [0.0, 4.9, 16.47], [0.0, 0.0, 18.78], [-6.92, 8.16, 18.78], [2.31, 3.26, 21.09], [0.0, 4.9, 21.09], [0.0, 0.0, 23.4], [-6.92, 8.16, 23.4], [2.2, 3.31, 25.66], [-0.13, 4.89, 25.75], [-4.84, 12.57, 28.07], [-7.06, 7.72, 27.51], [-2.31, 3.73, 7.8], [-4.62, 5.1, 6.99], [0.01, 6.47, 9.49], [2.31, 8.11, 9.58], [-2.31, 3.26, 11.86], [-4.62, 4.9, 11.86], [0.0, 6.53, 14.16], [-2.31, 1.63, 14.16], [-2.31, 3.26, 16.47], [-4.62, 4.9, 16.47], [0.0, 6.53, 18.78], [2.31, 8.16, 18.78], [-2.31, 3.26, 21.09], [-4.62, 4.9, 21.09], [0.0, 6.53, 23.4], [-2.31, 1.63, 23.4], [-2.37, 3.15, 25.77], [-4.52, 4.97, 25.76], [-0.11, 6.8, 27.84], [2.39, 8.08, 28.08], [-4.99, 7.89, 49.03], [-2.74, 6.18, 48.48], [-2.86, 3.56, 48.09], [-3.22, 8.08, 47.46], [0.81, 8.2, 47.46], [-1.6, 4.94, 47.78], [-4.59, 4.96, 47.28], [-4.96, 9.63, 47.07], [-5.14, 6.98, 46.51], [-2.02, 10.61, 46.55], [-2.61, 5.27, 45.97], [0.09, 9.32, 45.69], [-2.39, 8.2, 45.36], [-7.02, 6.55, 44.89], [-3.86, 6.56, 44.69], [-1.56, 9.83, 44.8], [-0.73, 6.63, 44.83], [-5.39, 4.95, 44.21], [-3.18, 10.35, 43.94], [-5.08, 8.01, 43.52], [-0.98, 8.96, 43.22], [-2.53, 6.35, 42.93], [-2.83, 3.68, 42.64], [-2.94, 8.45, 42.08], [0.75, 8.24, 41.99], [-1.56, 4.98, 41.99], [-4.79, 4.77, 41.91], [-4.9, 9.54, 41.34], [-5.21, 6.87, 41.05], [-2.14, 10.79, 40.77], [-2.63, 5.2, 40.42], [0.05, 9.41, 40.13], [-2.37, 8.23, 39.85], [-7.06, 6.46, 39.28], [-3.88, 6.6, 39.2], [-1.57, 9.86, 39.2], [-0.69, 6.74, 39.11], [-5.39, 4.96, 38.55], [-3.19, 10.31, 38.26], [-5.13, 7.99, 37.97], [-1.0, 8.93, 37.63], [-2.55, 6.32, 37.34], [-2.85, 3.65, 37.05], [-2.96, 8.43, 36.49], [0.73, 8.21, 36.4], [-1.58, 4.95, 36.4], [-4.81, 4.74, 36.32], [-4.92, 9.51, 35.75], [-5.23, 6.84, 35.46], [-2.16, 10.76, 35.18], [-2.68, 5.16, 34.87], [0.07, 9.38, 34.53], [-2.34, 8.22, 34.24], [-7.05, 6.48, 33.68], [-3.85, 6.61, 33.71], [-1.54, 9.86, 33.62], [-0.66, 6.71, 33.48], [-5.34, 4.97, 33.04], [-3.15, 10.32, 32.65], [-5.2, 7.94, 32.55], [-0.97, 8.97, 32.0], [-2.58, 6.25, 31.87], [-2.77, 3.59, 31.39], [-3.03, 8.3, 31.14], [0.73, 8.27, 30.77], [-1.56, 4.95, 30.67], [-4.57, 4.98, 30.93], [-4.9, 9.55, 30.48], [-5.06, 6.95, 30.0], [-2.8, 5.32, 29.38], [-0.38, 4.63, 49.03], [1.88, 2.91, 48.48], [-7.47, 6.83, 48.09], [1.39, 4.82, 47.46], [-3.81, 11.46, 47.46], [-6.22, 8.2, 47.78], [0.02, 1.7, 47.28], [-0.34, 6.37, 47.07], [-0.53, 3.72, 46.51], [2.59, 7.35, 46.55], [-7.23, 8.53, 45.97], [-4.53, 12.59, 45.69], [2.23, 4.94, 45.36], [-2.4, 3.29, 44.89], [0.75, 3.3, 44.69], [3.05, 6.57, 44.8], [-5.34, 9.9, 44.83], [-0.78, 1.69, 44.21], [1.44, 7.09, 43.94], [-0.47, 4.75, 43.52], [3.64, 5.69, 43.22], [2.09, 3.08, 42.93], [-7.45, 6.95, 42.64], [1.68, 5.19, 42.08], [-3.87, 11.51, 41.99], [-6.18, 8.24, 41.99], [-0.18, 1.5, 41.91], [-0.29, 6.27, 41.34], [-0.59, 3.61, 41.05], [2.48, 7.53, 40.77], [-7.25, 8.47, 40.42], [-4.57, 12.67, 40.13], [2.25, 4.97, 39.85], [-2.45, 3.19, 39.28], [0.74, 3.34, 39.2], [3.05, 6.6, 39.2], [-5.31, 10.0, 39.11], [-0.77, 1.7, 38.55], [1.43, 7.05, 38.26], [-0.51, 4.73, 37.97], [3.62, 5.66, 37.63], [2.07, 3.06, 37.34], [-7.47, 6.92, 37.05], [1.66, 5.16, 36.49], [-3.89, 11.48, 36.4], [-6.2, 8.22, 36.4], [-0.2, 1.48, 36.32], [-0.31, 6.25, 35.75], [-0.61, 3.58, 35.46], [2.46, 7.5, 35.18], [-7.3, 8.45, 34.87], [-4.58, 12.62, 34.51], [2.2, 4.98, 34.24], [-2.42, 3.22, 33.64], [0.7, 3.36, 33.66], [3.05, 6.6, 33.58], [-5.3, 10.06, 33.52], [-0.74, 1.67, 32.95], [1.46, 7.08, 32.57], [-0.49, 4.75, 32.37], [3.59, 5.57, 32.05], [1.95, 2.99, 31.81], [-7.43, 6.86, 31.44], [1.54, 5.03, 30.95], [-3.86, 11.49, 30.83], [-6.14, 8.25, 30.9], [-0.02, 1.74, 30.71], [-0.3, 6.36, 30.13], [-0.37, 3.79, 29.92], [-7.23, 8.56, 29.35]], "largest_force_eV_per_A": 0.024}, "notes_on_the_results": {"warnings": ["r²SCAN inverts InSb's bands, at least with spin–orbit coupling, so its shifts are those of its p and s levels at Γ, which were told apart once beforehand. Its edges are less sure for that.", "Ca₃WO₆'s bare levels, and so the dipole, are those of its partly filled plane, and may be far from a real surface's. So may the line-up, where the crystals hardly bond."]}, "run_times": ["structure search with the learned potential PET-MAD and D3 (200 atoms): 578 s on 16 vCPUs (AMD EPYC).", "r²SCAN+rVV10 potentials and edges of a bulk crystal in our DFT code, 2 runs (2 to 20 atoms): 5 to 10 s each on 16 vCPUs (AMD EPYC, Intel Xeon).", "HSE06 band edges of a bulk crystal in our DFT code (2 atoms): 6 s on 16 vCPUs (AMD EPYC).", "HSE06 band edges of a bulk crystal in our DFT code (20 atoms): 14 s on 60 vCPUs (Intel Xeon).", "r²SCAN+rVV10 relaxation of a slab in our DFT code, 5 runs (60 to 200 atoms): 77 to 1,397 s each on 16 vCPUs (AMD EPYC).", "r²SCAN+rVV10 single point of a slab in our DFT code, 5 runs (60 to 200 atoms): 56 to 550 s each on 16 vCPUs (AMD EPYC, Intel Xeon)."]}